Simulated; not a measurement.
{"formula": "Zr6Sn2Si", "space_group": "P-62m", "property": "Bader charges", "method": {"name": "r²SCAN, with Bader's analysis of the density", "program": "our DFT code", "known_error": "In our tests on over 100 crystals, our DFT code's and VASP's mean charges of an element differed by 0.01 e in the median, and by about 0.3 e at most, in perchlorates, where our DFT code's match a calculation with all the electrons."}, "notes": ["Sites are numbered by element in the order of the structure's list, and are given only where an element's atoms differ by 0.05 e or more.", "A Bader charge is not an oxidation state: in a salt it's usually smaller, and in an alloy it also counts how the atoms share the space.", "Our own script averages the atoms' charges, and gives any maximum of the density on a bond between two like atoms of a non-metal or metalloid to those atoms.", "Electrons between the atoms, as in an electride, count as an atom's unless the density has a maximum there.", "The values leave out spin–orbit coupling."], "structure": {"cell": {"a": 7.677, "c": 3.865}, "sites": [["Zr", "3f", 0.2441, 0, 0], ["Zr", "3g", 0.6079, 0, 0.5], ["Sn", "2c", "1/3", "2/3", 0], ["Si", "1b", 0, 0, 0.5]], "relaxed_in": "r²SCAN", "starting_structure": "a guess, made by putting other elements into another crystal's structure, and relaxing or resizing it with learned potentials"}, "values": {"mean_charges_e": {"Zr": 1.0, "Sn": -1.83, "Si": -2.32}, "charges_of_unlike_sites_e": {"Zr1": 0.97, "Zr2": 1.03}, "mean_basin_volumes_Å3": {"Zr": 18.3, "Sn": 31.3, "Si": 25.1}}, "ground_state": {"method": "r²SCAN", "program": "our DFT code", "energy_above_hull_meV_per_atom": 0, "magnetic_order": "none"}, "run_times": {"this_property": ["Our DFT code, r²SCAN single point with Bader charges (9 atoms, 637 k-points): 39 s on 4 vCPUs (AMD EPYC)."]}}